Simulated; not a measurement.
{"formula": "Rb2In2As2O7", "space_group": "P-3m1", "property": "effective masses", "method": {"name": "r²SCAN without spin–orbit coupling or phonons, as the bare bands' conductivity masses, averaged over each edge's carriers at 300 K", "program": "The DFT code and BoltzTraP2 26.3.1", "known_error": "We have no test on bands as narrow as its holes', whose masses depend strongly on the functional, and whose real carriers often hop as small polarons, while in our tests the electrons' masses of 12 semiconductors were 8% off HSE06's."}, "notes": ["A carrier's mass is the harmonic mean over directions.", "The distance to the next band is the least at one k-point, among the states within 0.1 eV of the edge.", "The remaining notes are on the crystal's structure and ground state.", "The gap in r²SCAN is typically 20 to 30% too narrow, by our tests."], "caution": "Some of these results are doubtful; see the notes after them.", "structure": {"cell": {"a": 5.868, "c": 9.314}, "sites": [["Rb", "2d", "1/3", "2/3", 0.4107], ["In", "2c", 0, 0, 0.2103], ["As", "2d", "1/3", "2/3", 0.7925], ["O", "1a", 0, 0, 0], ["O", "6i", 0.1835, 0.8165, 0.6936]], "relaxed_in": "r²SCAN", "starting_structure": "a guess, made by putting other elements into a structure that a learned potential had relaxed, and scaling its cell"}, "values": {"electron_mass_mₑ": 0.96, "electron_masses_by_direction_mₑ": {"in the ab plane": 0.95, "along c": 0.99}, "electron_density_of_states_mass_mₑ": 0.9, "effective_density_of_conduction_states_at_300_K_per_cm3": 2.1e+19, "conduction_bottom_at": "Γ", "distance_to_the_next_conduction_band_eV": 0.94, "hole_mass_mₑ": 8.1, "hole_masses_by_direction_mₑ": {"in the ab plane": 9.7, "along c": 6.2}, "hole_density_of_states_mass_mₑ": 20, "effective_density_of_valence_states_at_300_K_per_cm3": 2.2e+21, "valence_top_at": "L", "distance_to_the_next_valence_band_eV": 0.0}, "ground_state": {"method": "r²SCAN", "program": "dft", "energy_above_hull_meV_per_atom": 91, "magnetic_order": "none"}, "notes_on_the_results": {"notes": ["HSE06 puts the valence top at Γ, so the holes' masses may differ from these."]}, "run_times": {"this_property": ["r²SCAN single point with band energies, 2 runs (13 atoms, 36 k-points): 9 s (bands at 9 k-points) and 17 s (bands at 31 k-points) on 4 vCPUs (Intel Xeon).", "r²SCAN single point with band energies, 3 runs (13 atoms, 36 k-points): from 14 s (bands at 199 k-points) to 20 s (bands at 320 k-points) on 16 vCPUs (Intel Xeon), summing to 51 s.", "BoltzTraP2, band interpolation and Boltzmann transport (13 atoms, 5 bands, 203 irreducible k-points): 5 s on 4 vCPUs (AMD EPYC).", "Together these used 16 vCPU-minutes."]}}